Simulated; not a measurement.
{"material": "I4/mmm Bi₂O₂Se(103) on Immm RbO(001)", "family": "junctions of semiconductors and insulators", "design": {"substrate": "RbO", "film": "Bi2O2Se", "fit": 1}, "method": "One abrupt interface between two stoichiometric slabs in vacuum, at 0 K, with the film strained to the substrate. Indices are on the axes of each space group's standard setting. Each crystal was relaxed beforehand in r²SCAN+rVV10 in VASP. The learned potential PET-MAD ranked its faces and endings, and with D3 chose the arrangement, and but for magnetic metals and some other magnets set the film's thinning and inner displacements and each slab's far face, which DFT holds as they are. r²SCAN+rVV10 in our DFT code (PAW, 480 eV, dipole correction) relaxed up to 6 Å on each side of the interface, and the same atoms of each slab alone, for up to three pairs of endings. The values are those of the pair with the highest work of separation less the cost of its two cuts, which is the potential's less what the bare slabs gain in DFT. Band edges are those of the unstrained bulk crystals in HSE06, plus any spin–orbit shift, lined up by the atoms' potentials in each slab's middle, and followed to the interface along any field there. The spin–orbit shifts of Bi₂O₂Se are HSE06's own, on that build. They're how far the whole zone's edges move, against the mean potential, when the coupling is turned on. The spin–orbit shifts of RbO are from r²SCAN in VASP.", "check_against_measurements": {"summary": "The valence offsets were compared with published measurements on 103 pairs, whatever face was measured, and the conduction offsets on 40, many of them derived from measured gaps. They were 0.91 and 0.93 eV off (root mean square). Half of the valence offsets were within 0.38 eV, but 19 missed by over 1 eV, and the worst by 3.9 eV. Sorted afterwards, those with a face that is said to be made neutral by a partly filled plane, or with a warning of a field, did no better than predicting no change, and those with a gap of over 6 eV were about 1.2 eV off. The work and the dipole are unchecked. About a fifth of the library was added after this comparison: most of its magnets, ordered alloys and semimetals, every crystal of over 24 atoms, and those with Pr, Nd or a noble gas.", "properties": {"valence offset": {"bar": "missed, with a mean error in a change of 0.92 eV, against a bar of 0.35 and 1.76 for predicting no change", "least_change_taken_as_resolved": "0.95 eV"}, "conduction offset": {"bar": "missed, with a mean error in a change of 0.70 eV, against a bar of 0.35 and 1.42 for predicting no change", "least_change_taken_as_resolved": "0.95 eV"}}}, "known_limit": "Our DFT code often warns that a k-mesh, which is shifted off Γ, lacks the crystal's symmetry. For 107 bulk crystals with that warning, the HSE06 gaps were within 0.1 eV of VASP's. Its effect on the slabs is untested.", "warnings": ["Nothing tests how far the two crystals would react in time, or whether this interface could be grown. Other faces, endings or oxygen contents can give very different values."], "caution": "Some of these results are doubtful; see the notes after them.", "substrate": {"formula": "RbO", "space_group": "Immm", "lattice_lengths_A": [4.14, 5.951, 7.025], "face": "(001)", "cells_in_the_ending": 1, "outer_planes_before_relaxing": "Rb, O₂ at 1.7 Å (the cut goes through a plane of Rb₂, and leaves it partly filled, with Rb)", "on_the_relaxed_bare_face": "each element's outermost atom lies at a depth of 0.0 Å for Rb and 1.5 Å for O", "hse06_gap_eV": 3.49, "r2scan_rvv10_gap_without_spin_orbit_coupling_eV": 2.21, "spin_orbit_coupling_included": true, "bare_ionisation_energy_eV": 2.12, "bare_electron_affinity_eV": -1.36}, "film": {"formula": "Bi2O2Se", "space_group": "I4/mmm", "lattice_lengths_A": [3.884, 3.884, 12.224], "face": "(103)", "cells_in_the_ending": 1, "outer_planes_before_relaxing": "O, BiSe at 0.6 Å, Bi at 0.9 Å, O at 1.4 Å", "on_the_relaxed_bare_face": "each element's outermost atom lies at a depth of 0.0 Å for O, 0.6 Å for Bi and 0.9 Å for Se", "note": "The lattice lengths are the unstrained crystal's, and the bare levels the strained film's.", "hse06_gap_eV": 0.86, "r2scan_rvv10_gap_without_spin_orbit_coupling_eV": 0.85, "spin_orbit_coupling_included": true, "bare_ionisation_energy_eV": 5.47, "bare_electron_affinity_eV": 4.62}, "fit": "3 cells of Bi₂O₂Se(103) on 4 of RbO(001), with [33-1] along [210], in 98.5 Å² and 216 atoms; the film is strained by +2.1% and −1.9% in the plane and +0.5% along its normal", "values": {"valence_offset_eV": -0.65, "conduction_offset_eV": -3.28, "work_of_separation_J_per_m2": 0.4, "shortest_distance_across_A": 2.83, "interface_dipole_eV": 2.7, "alignment": "staggered (type II), with the lower conduction edge in Bi₂O₂Se and the higher valence edge in RbO"}, "standard_errors": {"valence_offset_eV": 0.2, "conduction_offset_eV": 0.2, "interface_dipole_eV": 0.2}, "definitions": {"valence_offset_eV": "The film's valence edge less the substrate's.", "conduction_offset_eV": "The film's conduction edge less the substrate's.", "work_of_separation_J_per_m2": "The energy to part the interface into two relaxed slabs, with the film still strained.", "shortest_distance_across_A": "The shortest distance between an atom of the substrate and one of the film.", "interface_dipole_eV": "How far joining raises the film's levels against the substrate's, from where a common vacuum level puts them.", "standard_errors": "Rough allowances for tied endings, a field in a slab, charge in r²SCAN's bands or a semimetal's gap on the k-mesh. They aren't statistical, and leave out the method's own error."}, "search": ["the learned potential PET-MAD, with D3's dispersion, relaxed 32 placings, and has a work of separation of 0.56 J/m² for this one", "RbO ends, before relaxing and in one cell of its face, in Rb, O₂ at 1.7 Å (the cut goes through a plane of Rb₂, and leaves it partly filled, with Rb)", "Bi₂O₂Se ends, before relaxing and in one cell of its face, in O, BiSe at 0.6 Å, Bi at 0.9 Å, O at 1.4 Å"], "other_endings": [], "bonding": "shortest distance across 2.83 Å (O–Rb, the film's atom first); contacts within 1.17 times their covalent radii and 0.7 Å of both atoms' shortest: O–Rb 2.0 per nm² at 2.83–2.90 Å, Se–Rb 2.0 per nm² at 3.50 Å, Bi–Rb 2.0 per nm² at 4.00–4.05 Å", "structure": {"cell_A": [[8.28, 5.951, 0.0], [-8.28, 5.951, 0.0], [0.0, 0.0, 57.6]], "symbols": "Rb O O Rb Rb O O Rb Rb O O Rb Rb O O Rb Rb O O Rb Rb O O Rb Rb O O Rb Rb O O Rb Rb O O Rb Rb O O Rb Rb O O Rb Rb O O Rb Rb O O Rb Rb O O Rb Rb O O Rb Rb O O Rb Rb O O Rb Rb O O Rb Rb O O Rb Rb O O Rb Rb O O Rb Rb O O Rb Rb O O Rb Rb O O Rb O Bi Se Bi O O Bi Se Bi O O Bi Se Bi O O Bi Se Bi O O Bi Se Bi O O Bi Se Bi O O Bi Se Bi O O Bi Se Bi O O Bi Se Bi O O Bi Se Bi O O Bi Se Bi O O Bi Se Bi O O Bi Se Bi O O Bi Se Bi O O Bi Se Bi O O Bi Se Bi O O Bi Se Bi O O Bi Se Bi O O Bi Se Bi O O Bi Se Bi O O Bi Se Bi O O Bi Se Bi O O Bi Se Bi O O Bi Se Bi O", "substrate_atoms": 96, "positions_from_the_learned_potential_A": [[-0.01, 5.94, 6.74], [6.2, 5.19, 8.32], [-2.08, 6.7, 8.32], [-0.01, 5.95, 10.05], [-2.07, 8.92, 9.94], [-0.0, 8.17, 11.75], [-0.0, 9.68, 11.74], [-2.07, 8.93, 13.45], [-0.0, 5.95, 13.52], [6.21, 5.19, 15.24], [-2.07, 6.71, 15.24], [-0.0, 5.95, 16.97], [-2.07, 8.93, 17.03], [-0.0, 8.17, 18.75], [-0.0, 9.68, 18.75], [-2.07, 8.93, 20.48], [-0.0, 5.95, 20.54], [6.25, 5.2, 22.21], [-2.07, 6.7, 22.22], [-0.0, 5.96, 24.1], [-1.99, 8.93, 23.93], [-4.11, 8.26, 25.59], [4.2, 3.78, 25.48], [-2.1, 9.11, 27.3], [-4.15, 5.94, 6.74], [2.06, 5.19, 8.32], [-6.22, 6.7, 8.32], [-4.15, 5.95, 10.05], [2.07, 2.97, 9.94], [-4.14, 8.17, 11.75], [4.14, 3.72, 11.74], [2.07, 2.98, 13.45], [-4.14, 5.95, 13.52], [2.07, 5.19, 15.24], [-6.21, 6.71, 15.24], [-4.14, 5.95, 16.97], [2.07, 2.98, 17.03], [-4.14, 8.17, 18.75], [4.14, 3.73, 18.75], [2.07, 2.98, 20.48], [-4.14, 5.95, 20.54], [2.05, 5.2, 22.2], [-6.21, 6.7, 22.24], [-4.12, 5.95, 24.13], [2.07, 2.97, 23.94], [0.08, 2.27, 25.73], [0.0, 3.75, 25.65], [2.19, 3.33, 27.26], [4.13, 5.94, 6.74], [-6.22, 5.19, 8.32], [2.06, 6.7, 8.32], [4.13, 5.95, 10.05], [2.07, 8.92, 9.94], [4.14, 8.17, 11.75], [-4.14, 3.72, 11.74], [2.07, 8.93, 13.45], [4.14, 5.95, 13.52], [-6.21, 5.19, 15.24], [2.07, 6.71, 15.24], [4.14, 5.95, 16.97], [2.07, 8.93, 17.03], [4.14, 8.17, 18.75], [-4.14, 3.73, 18.75], [2.07, 8.93, 20.48], [4.14, 5.95, 20.54], [-6.21, 5.2, 22.24], [2.05, 6.7, 22.2], [4.16, 5.96, 24.0], [2.09, 8.94, 23.94], [0.0, 8.17, 25.64], [0.08, 9.65, 25.71], [2.19, 8.61, 27.27], [-0.01, 11.89, 6.74], [-2.08, 5.19, 8.32], [6.2, 6.7, 8.32], [8.27, 5.95, 10.05], [-2.07, 2.97, 9.94], [-0.0, 2.22, 11.75], [-0.0, 3.72, 11.74], [-2.07, 2.98, 13.45], [8.28, 5.95, 13.52], [-2.07, 5.19, 15.24], [6.21, 6.71, 15.24], [8.28, 5.95, 16.97], [-2.07, 2.98, 17.03], [-0.0, 2.22, 18.75], [-0.0, 3.73, 18.75], [-2.07, 2.98, 20.48], [8.28, 5.95, 20.54], [-2.07, 5.2, 22.22], [6.25, 6.7, 22.21], [-8.25, 5.96, 24.17], [-1.98, 2.98, 23.94], [4.21, 8.13, 25.5], [-4.09, 3.65, 25.6], [-2.09, 2.83, 27.33], [-0.53, 7.93, 50.86], [1.64, 7.93, 50.29], [4.1, 6.05, 50.02], [-1.45, 5.66, 50.01], [0.75, 5.98, 49.49], [1.94, 8.0, 48.09], [4.2, 8.01, 47.64], [-1.47, 8.17, 47.47], [1.09, 5.99, 47.2], [3.29, 6.05, 46.68], [4.59, 8.04, 45.29], [-1.43, 6.07, 44.72], [1.13, 8.06, 44.59], [3.68, 6.05, 44.45], [5.94, 6.06, 43.89], [-1.06, 6.06, 42.46], [1.2, 6.07, 41.89], [3.76, 8.06, 41.76], [-1.97, 8.03, 41.63], [0.29, 8.05, 41.06], [1.57, 6.06, 39.63], [3.82, 6.07, 39.07], [-1.89, 6.07, 38.93], [0.66, 8.03, 38.8], [2.92, 8.05, 38.23], [4.2, 6.06, 36.81], [-1.83, 8.05, 36.24], [0.73, 6.07, 36.11], [3.29, 8.03, 35.97], [-2.73, 2.09, 35.41], [-1.44, 8.05, 33.97], [0.8, 7.99, 33.46], [3.33, 6.1, 33.18], [-2.33, 2.15, 33.12], [-0.1, 6.02, 32.61], [1.07, 7.96, 31.2], [3.57, 7.4, 30.69], [5.93, 6.0, 30.28], [0.34, 5.96, 30.4], [2.38, 6.01, 29.62], [7.75, 5.95, 50.86], [-6.64, 5.95, 50.29], [-4.18, 4.07, 50.02], [-1.45, 9.63, 50.01], [0.75, 9.95, 49.49], [-6.34, 6.02, 48.09], [-4.08, 6.02, 47.64], [6.81, 6.18, 47.47], [1.09, 9.96, 47.2], [-4.99, 4.07, 46.68], [-3.69, 6.06, 45.29], [-1.43, 10.03, 44.72], [-7.15, 6.07, 44.59], [-4.6, 4.07, 44.45], [-2.34, 4.08, 43.89], [-1.06, 10.03, 42.46], [1.2, 10.03, 41.89], [-4.52, 6.07, 41.76], [6.31, 6.05, 41.63], [-7.99, 6.06, 41.06], [1.57, 10.03, 39.63], [-4.46, 4.08, 39.07], [-1.89, 10.04, 38.93], [-7.62, 6.05, 38.8], [-5.36, 6.06, 38.23], [-4.08, 4.08, 36.81], [6.45, 6.07, 36.24], [0.73, 10.04, 36.11], [-4.99, 6.05, 35.97], [-2.73, 6.06, 35.41], [6.83, 6.05, 33.96], [-7.51, 6.01, 33.51], [-4.96, 4.14, 33.24], [-2.33, 6.07, 33.1], [-0.09, 9.99, 32.61], [-7.21, 5.97, 31.23], [-4.83, 5.55, 30.74], [-2.34, 4.05, 30.58], [0.32, 9.92, 30.42], [2.4, 9.97, 29.74], [-0.53, 3.96, 50.86], [1.64, 3.96, 50.29], [-4.18, 8.04, 50.02], [-1.45, 1.69, 50.01], [0.75, 2.01, 49.49], [1.94, 4.04, 48.09], [4.2, 4.04, 47.64], [-1.47, 4.2, 47.47], [1.09, 2.03, 47.2], [-4.99, 8.03, 46.68], [4.59, 4.08, 45.29], [-1.43, 2.1, 44.72], [1.13, 4.09, 44.59], [-4.6, 8.03, 44.45], [-2.34, 8.05, 43.89], [-1.06, 2.09, 42.46], [1.2, 2.1, 41.89], [3.76, 4.09, 41.76], [-1.97, 4.07, 41.63], [0.29, 4.08, 41.06], [1.57, 2.09, 39.63], [-4.46, 8.05, 39.07], [-1.89, 2.11, 38.93], [0.66, 4.07, 38.8], [2.92, 4.08, 38.23], [-4.08, 8.04, 36.81], [-1.83, 4.08, 36.24], [0.73, 2.11, 36.11], [3.29, 4.07, 35.97], [5.55, 4.08, 35.41], [-1.45, 4.05, 33.97], [0.79, 4.05, 33.47], [-4.96, 8.1, 33.26], [-2.3, 10.02, 33.15], [-0.1, 2.06, 32.6], [1.11, 4.01, 31.2], [3.54, 3.49, 30.82], [-2.35, 7.97, 30.55], [0.33, 1.97, 30.43], [2.45, 1.96, 29.82]], "relaxed_positions_A": [[-0.01, 5.94, 6.74], [6.2, 5.19, 8.32], [-2.08, 6.7, 8.32], [-0.01, 5.95, 10.05], [-2.07, 8.92, 9.94], [-0.0, 8.17, 11.75], [-0.0, 9.68, 11.74], [-2.07, 8.93, 13.45], [0.0, 5.95, 13.52], [6.21, 5.19, 15.24], [-2.07, 6.71, 15.24], [0.0, 5.95, 16.97], [-2.07, 8.93, 17.03], [0.0, 8.17, 18.75], [0.0, 9.68, 18.75], [-2.07, 8.93, 20.48], [0.0, 5.95, 20.54], [6.24, 5.21, 22.24], [-2.07, 6.7, 22.24], [-0.01, 5.96, 24.1], [-2.03, 8.93, 23.91], [-4.13, 8.25, 25.58], [4.16, 3.76, 25.51], [-2.13, 9.06, 27.29], [-4.15, 5.94, 6.74], [2.06, 5.19, 8.32], [-6.22, 6.7, 8.32], [-4.15, 5.95, 10.05], [2.07, 2.97, 9.94], [-4.14, 8.17, 11.75], [4.14, 3.72, 11.74], [2.07, 2.98, 13.45], [-4.14, 5.95, 13.52], [2.07, 5.19, 15.24], [-6.21, 6.71, 15.24], [-4.14, 5.95, 16.97], [2.07, 2.98, 17.03], [-4.14, 8.17, 18.75], [4.14, 3.73, 18.75], [2.07, 2.98, 20.48], [-4.14, 5.95, 20.54], [2.05, 5.21, 22.23], [-6.21, 6.7, 22.26], [-4.13, 5.96, 24.12], [2.05, 2.98, 23.91], [0.03, 2.27, 25.69], [-0.03, 3.74, 25.66], [2.14, 3.22, 27.23], [4.13, 5.94, 6.74], [-6.22, 5.19, 8.32], [2.06, 6.7, 8.32], [4.13, 5.95, 10.05], [2.07, 8.92, 9.94], [4.14, 8.17, 11.75], [-4.14, 3.72, 11.74], [2.07, 8.93, 13.45], [4.14, 5.95, 13.52], [-6.21, 5.19, 15.24], [2.07, 6.71, 15.24], [4.14, 5.95, 16.97], [2.07, 8.93, 17.03], [4.14, 8.17, 18.75], [-4.14, 3.73, 18.75], [2.07, 8.93, 20.48], [4.14, 5.95, 20.54], [-6.21, 5.21, 22.26], [2.05, 6.7, 22.23], [4.15, 5.96, 24.02], [2.05, 8.93, 23.91], [-0.03, 8.18, 25.65], [0.03, 9.65, 25.68], [2.15, 8.71, 27.23], [-0.01, 11.89, 6.74], [-2.08, 5.19, 8.32], [6.2, 6.7, 8.32], [8.27, 5.95, 10.05], [-2.07, 2.97, 9.94], [-0.0, 2.22, 11.75], [-0.0, 3.72, 11.74], [-2.07, 2.98, 13.45], [8.28, 5.95, 13.52], [-2.07, 5.19, 15.24], [6.21, 6.71, 15.24], [8.28, 5.95, 16.97], [-2.07, 2.98, 17.03], [0.0, 2.22, 18.75], [0.0, 3.73, 18.75], [-2.07, 2.98, 20.48], [8.28, 5.95, 20.54], [-2.07, 5.21, 22.25], [6.24, 6.7, 22.23], [-8.27, 5.96, 24.14], [-2.02, 2.98, 23.91], [4.17, 8.15, 25.51], [-4.13, 3.67, 25.57], [-2.14, 2.88, 27.3], [-0.54, 7.91, 50.87], [1.63, 7.91, 50.3], [4.09, 6.03, 50.02], [-1.46, 5.64, 50.01], [0.74, 5.96, 49.5], [1.93, 7.98, 48.09], [4.19, 7.98, 47.65], [-1.48, 8.15, 47.48], [1.08, 5.97, 47.21], [3.28, 6.03, 46.69], [4.58, 8.02, 45.29], [-1.44, 6.05, 44.73], [1.12, 8.04, 44.59], [3.68, 6.03, 44.46], [5.93, 6.04, 43.89], [-1.07, 6.04, 42.47], [1.19, 6.05, 41.9], [3.75, 8.04, 41.77], [-1.98, 8.01, 41.63], [0.28, 8.03, 41.07], [1.56, 6.04, 39.64], [3.81, 6.05, 39.07], [-1.9, 6.05, 38.94], [0.65, 8.01, 38.81], [2.91, 8.03, 38.24], [4.19, 6.04, 36.81], [-1.84, 8.03, 36.25], [0.72, 6.05, 36.11], [3.28, 8.01, 35.98], [-2.74, 2.07, 35.41], [-1.43, 8.02, 34.0], [0.79, 7.96, 33.5], [3.37, 6.11, 33.16], [-2.35, 2.1, 33.14], [-0.06, 6.0, 32.61], [1.2, 7.95, 31.21], [3.37, 7.54, 30.71], [6.17, 6.03, 30.46], [0.22, 5.92, 30.42], [2.46, 5.92, 29.73], [7.74, 5.93, 50.87], [-6.65, 5.93, 50.3], [-4.19, 4.05, 50.02], [-1.46, 9.61, 50.01], [0.74, 9.93, 49.5], [-6.35, 6.0, 48.09], [-4.09, 6.0, 47.65], [6.8, 6.16, 47.48], [1.08, 9.94, 47.21], [-5.0, 4.05, 46.69], [-3.7, 6.04, 45.29], [-1.44, 10.01, 44.73], [-7.16, 6.05, 44.59], [-4.6, 4.05, 44.46], [-2.35, 4.06, 43.89], [-1.07, 10.01, 42.47], [1.19, 10.01, 41.9], [-4.53, 6.05, 41.77], [6.3, 6.03, 41.63], [-8.0, 6.04, 41.07], [1.56, 10.01, 39.64], [-4.47, 4.06, 39.07], [-1.9, 10.02, 38.94], [-7.63, 6.03, 38.81], [-5.37, 6.04, 38.24], [-4.09, 4.06, 36.81], [6.44, 6.05, 36.25], [0.72, 10.02, 36.11], [-5.0, 6.03, 35.98], [-2.74, 6.04, 35.41], [6.85, 6.02, 34.0], [-7.5, 5.98, 33.54], [-4.89, 4.14, 33.2], [-2.36, 6.04, 33.1], [-0.05, 9.97, 32.62], [-7.12, 5.97, 31.24], [-4.99, 5.74, 30.65], [-2.09, 4.03, 30.61], [0.27, 9.91, 30.44], [2.42, 10.01, 29.72], [-0.54, 3.94, 50.87], [1.63, 3.94, 50.3], [-4.19, 8.02, 50.02], [-1.46, 1.67, 50.01], [0.74, 1.99, 49.5], [1.93, 4.02, 48.09], [4.19, 4.02, 47.65], [-1.48, 4.18, 47.48], [1.08, 2.01, 47.21], [-5.0, 8.01, 46.69], [4.58, 4.06, 45.29], [-1.44, 2.08, 44.73], [1.12, 4.07, 44.59], [-4.6, 8.01, 44.46], [-2.35, 8.03, 43.89], [-1.07, 2.07, 42.47], [1.19, 2.08, 41.9], [3.75, 4.07, 41.77], [-1.98, 4.05, 41.63], [0.28, 4.06, 41.07], [1.56, 2.07, 39.64], [-4.47, 8.03, 39.07], [-1.9, 2.09, 38.94], [0.65, 4.05, 38.81], [2.91, 4.06, 38.24], [-4.09, 8.02, 36.81], [-1.84, 4.06, 36.25], [0.72, 2.09, 36.11], [3.28, 4.05, 35.98], [5.54, 4.06, 35.41], [-1.43, 4.04, 34.0], [0.77, 4.01, 33.51], [-4.91, 8.1, 33.22], [-2.31, 9.98, 33.13], [-0.07, 2.03, 32.62], [1.19, 3.98, 31.23], [3.33, 3.63, 30.77], [-2.13, 7.97, 30.62], [0.14, 1.95, 30.45], [2.5, 1.93, 29.81]], "largest_force_eV_per_A": 0.035}, "notes_on_the_results": {"warnings": ["Alone, the slab of RbO has states deep in its gap, as a face that isn't fully reconstructed does. Its bare levels, the dipole and the work may therefore be far from a real surface's, and so may the line-up where the crystals hardly bond.", "In r²SCAN's narrower gaps the two crystals' bands overlap, so charge that passes between them may make the offsets too small.", "The comparison with measurements had no search of the whole zone, and took every spin–orbit shift from r²SCAN, so it doesn't test how the edges of Bi₂O₂Se are found here."]}, "run_times": ["structure search with the learned potential PET-MAD and D3 (216 atoms): 663 s on 16 vCPUs (AMD EPYC).", "r²SCAN+rVV10 potentials and edges of a bulk crystal in our DFT code, 2 runs (4 to 5 atoms): 5 s each on 16 vCPUs (AMD EPYC).", "HSE06 band edges of a bulk crystal in our DFT code, 2 runs (4 to 5 atoms): 6 s each on 16 vCPUs (AMD EPYC).", "r²SCAN+rVV10 relaxation of a slab in our DFT code, 2 runs (96 to 216 atoms): 512 to 17,351 s each on 16 vCPUs (Intel Xeon).", "r²SCAN+rVV10 single point of a slab in our DFT code, 2 runs (96 to 216 atoms): 261 to 2,757 s each on 16 vCPUs (Intel Xeon).", "r²SCAN+rVV10 relaxation of a slab in our DFT code (120 atoms): 192 s on 16 vCPUs (Intel Xeon).", "r²SCAN+rVV10 single point of a slab in our DFT code (120 atoms): 63 s on 16 vCPUs (Intel Xeon).", "HSE06 band edges of RbO, at listed points and over the zone, in our DFT code (4 atoms): 9 s on 16 vCPUs (AMD EPYC).", "HSE06 band edges of Bi₂O₂Se, at listed points and over the zone, in our DFT code (5 atoms): 14 s on 16 vCPUs (AMD EPYC).", "HSE06 band edges of Bi₂O₂Se over the zone, without and with spin–orbit coupling, each started from r²SCAN, in our DFT code (5 atoms): 34 s on 16 vCPUs (Intel Xeon)."]}